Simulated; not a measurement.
{"series": "A film of polar (Pca2₁) Hf₀.₅Zr₀.₅O₂ (001), 8 cation planes thick, at the polar bulk's lattice, between ZrN(001) electrodes, polarised upwards, with one O moved from the film's outermost layer into the electrode", "what_changes": "the defect's depth, from the bottom", "about": "These values are gathered from the members' own records, and the series may have further members that aren't given here. A pair of members is compared in the methods that have both. The methods disagree on it if two put it in opposite orders, each by more than any stated margin, and it's otherwise too close to tell if one is within that margin. Signs are counted likewise. A percentage is null where the mean size is within the margin. Agreement between methods doesn't show that they're right.", "quantities": [{"quantity": "the energy to make the defect, in eV", "methods_and_checks": ["Each is a shorted, periodic stack at 0 K, relaxed in r²SCAN+rVV10 in VASP from one domain, with interfaces that the learned potential PET-MAD proposed. The other methods are single points on that structure. The electrodes are strained onto the film, by amounts and in cells that can differ between members. An alloy is one ordered arrangement. A stack with an electrode of pure Fe, Co or Ni has collinear spin, and any other has no spin, even if it's magnetic. A defect can trade electrons with the electrodes, and a charged one is then a sheet of charge, which can cost more than a dilute one would. Against measurements of which electrode takes more oxygen from Hf₀.₅Zr₀.₅O₂, three of four pairs are in the right order, which just misses our mark. TiN rightly comes before RuO₂, Mo and Pt, but W wrongly comes after Pt, by 0.3 eV (9%). Faces of nearly the same energy can have very different barriers, and the search can miss a lower one. Between HfO₂, Hf₀.₅Zr₀.₅O₂ and ZrO₂ on one electrode, beyond the usual shift between those films, 30% of the barriers differed by over 0.25 eV (14% of their mean), and the worst by 2.5 eV, which can reverse the change on switching. So such a difference may come from the face that was found, and not from the film or electrode."], "members": [{"member": "at the bottom face", "note": "There is one in 53 Å², and the emptied site is 1.1 Å above the bottom cation plane, the atom is -5.5 Å above the bottom cation plane and it has taken the site of one of the electrode's N, so the energy is that of an exchange, and not of an interstitial. It has doubts on a distorted electrode and large moves of the atoms near its defect.", "r²SCAN+rVV10": 0.85, "PBEsol": 1.0, "LDA": 1.07, "RPBE": 0.58}, {"member": "at the top face", "note": "There is one in 53 Å², and the emptied site is 16.5 Å above the bottom cation plane, the atom is 23.0 Å above the bottom cation plane and it has taken the site of one of the electrode's N, so the energy is that of an exchange, and not of an interstitial. It has doubts on a distorted electrode and large moves of the atoms near its defect.", "r²SCAN+rVV10": 1.21, "PBEsol": 0.95, "LDA": 1.01, "RPBE": 0.65}], "agreement": {"margin": 0.05, "all methods": {"on_each_member's_sign": {"agree": 2, "disagree": 0}, "on_each_pair's_order": {"agree": 0, "disagree": 1}}, "PBEsol against r²SCAN+rVV10": {"on_each_member's_sign": {"agree": 2, "disagree": 0}, "on_each_pair's_order": {"agree": 0, "disagree": 0, "too_close_to_tell": 1}, "mean_difference": -0.055, "mean_absolute_difference_as_percent_of_the_mean_size": 19.9, "mean_absolute_difference_in_changes_between_members_as_percent_of_their_mean_size": 113.9}, "LDA against r²SCAN+rVV10": {"on_each_member's_sign": {"agree": 2, "disagree": 0}, "on_each_pair's_order": {"agree": 0, "disagree": 1}, "mean_difference": 0.01, "mean_absolute_difference_as_percent_of_the_mean_size": 20.4, "mean_absolute_difference_in_changes_between_members_as_percent_of_their_mean_size": 116.7}, "RPBE against r²SCAN+rVV10": {"on_each_member's_sign": {"agree": 2, "disagree": 0}, "on_each_pair's_order": {"agree": 1, "disagree": 0}, "mean_difference": -0.415, "mean_absolute_difference_as_percent_of_the_mean_size": 40.3, "mean_absolute_difference_in_changes_between_members_as_percent_of_their_mean_size": 80.6}}}]}